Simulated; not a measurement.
{"property": "how strain changes a point defect's energies", "host": "α-quartz", "formula": "SiO2", "defect": "Ga on a site of Si paired with P on a site of Si", "symbol": "Ga_Si–P_Si", "method": "Plane-wave PAW DFT, in a supercell of 144 sites with one k-point away from Γ, Gaussian smearing of 0.01 eV and no symmetry, at 0 K and without vibrations, dispersion or spin–orbit coupling. Each charge starts from its own lowest site, structure and spin, which a search of many sites, rebonded shapes and random moves had found in r²SCAN and HSE06, without strain and with an older build. HSE06 relaxed the atoms to 0.005 eV/Å without strain, and to 0.01 at each strain of the series. DD-r²SCAN, r²SCAN and HSEsol each moved the atoms again, without strain. Each method has its own lattice and elastic constants, and its cutoff's middle is 510 eV in HSE06, 570 eV in DD-r²SCAN, 570 eV in r²SCAN and 570 eV in HSEsol. DD-r²SCAN is a dielectric-dependent global hybrid on r²SCAN, whose 41.7% of exact exchange is the inverse of r²SCAN's optical permittivity. G₀W₀ gives only the slope of the host's gap, on r²SCAN's orbitals and lattice and among 4×4×2 k-points, and warned that its gap or screening isn't converged. Each relaxed cell was searched for lower electronic states, with an open shell's net spin held. A strained one starts from the unstrained structure and magnetic order, so another form may come lower under strain. Dipoles come from the stress less the perfect supercell's, averaged over the defect's own symmetry. Charged formation energies have Kumagai and Oba's correction, with r²SCAN's static permittivity and its slope in the strain. Their dipoles take the band edge's own slope, in place of the program's estimated offset.", "known_error": "Against measurements, and as a share of their mean size, HSE06 missed the volumes of 12 dopants in Si, Ge, GaAs and diamond by 20% on average, the pressure shifts of 16 levels in Si, Ge, GaAs and InP by 19%, and the traceless dipoles of 6 defects in Si and diamond by 26%, with every clear sign right. Most of those levels' shifts are largely the band's own. No other host was checked, and so no oxide or nitride.", "definitions": "Strain and stress are positive in tension. The conventional cell's a lies along x and its b in the plane of x and y, and tensors are listed as xx, yy, zz, yz, xz and xy. The elastic dipole is minus the formation energy's slope in the strain, with the atoms' chemical potentials fixed. The relaxation volume is that energy's slope in the pressure, where 1 Å³ is 6.24 meV/GPa. It's the crystal's change of volume at a fixed number of sites. An atom's listed neighbours are only its nearest, and may leave out bonds that are over about a tenth longer. A charged defect's values depend on where its electrons go, and have the Fermi level tied to the valence band's top unless they name the conduction band. Where a strain splits either edge, dipoles and slopes take its mean, while the series takes the highest valence state and the lowest conduction one. Under biaxial strain the crystal is a film on the named plane with a free face, and under uniaxial stress a bar along the named direction with free sides, both by linear elasticity. Slopes are for the printed orientation under each equivalent plane or direction. The series takes at each sign the one that lowers the energy most, as if the defect could turn. Each charge is oriented and turned by itself, so the difference of two charges' printed slopes needn't be a level's. The values hold only for the printed form and its copies under the host's symmetry. Any form on an unlike site or along an unlike bond wasn't strained, though it can lie close in energy and have slopes of the other sign.", "notes": ["In this host relaxation volumes, and the slopes that follow from them, can depend on the supercell's size. In r²SCAN a larger supercell changed 5 of 14 tested states' relaxation volumes in this host by 12 to 26%.", "A charged state's volume from the pressure series' energies is rough in this host. A level that involves a strongly relaxed state can depend on the cell. ", "By the search it can also take the charge -2, at which it wasn't strained.", "All the methods share a supercell and k-point that needn't have the host's symmetry. Where an unpaired electron has nearly equal orbitals to choose from, that can pick one or turn the dipole.", "r²SCAN has no value for the charge +1, since its spin was shared out differently."], "host_crystal": {"space_group": "P3_221", "a_b_c_Å": {"HSE06": [4.982, 4.982, 5.467], "DD-r²SCAN": [4.904, 4.904, 5.392], "r²SCAN": [4.919, 4.919, 5.416], "HSEsol": [4.932, 4.932, 5.418]}, "volume_per_atom_Å3": {"HSE06": 13.06, "DD-r²SCAN": 12.48, "r²SCAN": 12.61, "HSEsol": 12.68}, "bulk_modulus_GPa": {"HSE06": 32, "DD-r²SCAN": 36, "r²SCAN": 38, "HSEsol": 31}, "elastic_constants_in_HSE06_GPa": {"C11": 87, "C12": -3, "C13": 7, "C14": 20, "C24": -20, "C33": 94, "C44": 55, "C56": 20, "C66": 45}, "band_gap_eV": {"HSE06": 7.7, "DD-r²SCAN": 10.63, "r²SCAN": 6.61, "HSEsol": 7.73}, "gap_under_pressure_meV_per_GPa": {"HSE06": 105.0, "DD-r²SCAN": 129.0, "r²SCAN": 93.1, "HSEsol": 104.0, "G₀W₀": 77.2}, "dipole_to_add_per_unit_charge_for_the_conduction_band_in_HSE06_eV": [3.5, 3.5, 3.0, 0.0, 0.0, 0.0]}, "states": [{"charge": 1, "net_spin_μB": 1, "structure_in_HSE06": {"point_group_within_0.04_Å": "1", "in_words": "One Ga has 4 O at 1.75 to 1.93 Å, and lies 0.19 Å from a site of Si, which in the perfect crystal has 4 neighbours at a mean 1.61 Å. One P has 4 O at 1.50 to 1.54 Å, and lies on a site of Si, which in the perfect crystal has 4 neighbours at a mean 1.61 Å. The host's other largest moves are O by 0.36 Å. The largest moments, in μB, are 0.76 on O.", "nearest_atoms_Å": ["Ga -0.75 0.97 -0.98", "P 0.69 -1.01 0.98", "O 0.24 0.31 0.42", "O 2.05 -0.80 1.64", "O 0.81 -2.08 -0.11", "O -0.31 -1.51 2.04", "O 0.28 1.88 -2.07", "O -1.89 -0.22 -1.57", "O -1.81 2.36 -0.16"]}, "Bader_charges_and_volumes_in_HSE06": "Ga +2.08 e and 8.7 Å³; P +3.95 e and 2.6 Å³; the perfect host's O -1.68 e and 18.2 Å³; the perfect host's Si +3.35 e and 2.7 Å³", "elastic_dipole_eV": {"HSE06": [-3.8, 3.9, -0.8, -2.3, 2.4, 2.4], "DD-r²SCAN": [-3.7, 3.1, 0.0, -2.5, 2.3, 2.1], "HSEsol": [-3.7, 3.5, -0.9, -2.5, 2.7, 2.3]}, "relaxation_volume_Å3": {"HSE06": -1.1, "DD-r²SCAN": -0.9, "HSEsol": -1.6}, "relaxation_volume_with_the_Fermi_level_at_the_conduction_band_Å3": {"HSE06": 15.7, "DD-r²SCAN": 19.7, "HSEsol": 15.1}, "slopes_of_the_formation_energy": {"meV_per_%_of_biaxial_strain": {"(0 0 1)": {"HSE06": -1, "DD-r²SCAN": 6, "HSEsol": 1}}, "meV_per_%_of_strain_under_uniaxial_stress": {"[1 0 0]": {"HSE06": 31, "DD-r²SCAN": 31, "HSEsol": 30}, "[1 1 0]": {"HSE06": -30, "DD-r²SCAN": -24, "HSEsol": -27}, "[0 1 0]": {"HSE06": -2, "DD-r²SCAN": 0, "HSEsol": -2}}}}, {"charge": 0, "net_spin_μB": 0, "structure_in_HSE06": {"point_group_within_0.1_Å": "1", "in_words": "One P has 4 O at 1.49 to 1.54 Å, and lies on a site of Si, which in the perfect crystal has 4 neighbours at a mean 1.61 Å. One Ga has 4 O at 1.78 to 1.90 Å, and lies on a site of Si, which in the perfect crystal has 4 neighbours at a mean 1.61 Å. The host's other largest moves are O by 0.34 Å.", "nearest_atoms_Å": ["Ga 1.28 0.17 -0.96", "P -1.28 -0.11 0.96", "O 0.06 -0.39 0.38", "O -1.80 -1.37 1.65", "O -1.23 1.02 2.01", "O -2.31 0.33 -0.10", "O 2.85 0.45 -0.18", "O 0.57 1.71 -1.53", "O 1.28 -1.13 -2.18"]}, "Bader_charges_and_volumes_in_HSE06": "P +3.94 e and 2.7 Å³; Ga +2.08 e and 8.5 Å³", "elastic_dipole_eV": {"HSE06": [1.0, -0.7, -0.3, 0.6, -1.2, -3.2], "DD-r²SCAN": [1.1, -0.3, 0.0, 0.6, -1.3, -3.3], "r²SCAN": [1.0, -0.2, 0.1, 0.6, -1.2, -3.0], "HSEsol": [0.8, -0.5, -0.2, 0.6, -1.3, -3.0]}, "relaxation_volume_Å3": {"HSE06": 0.1, "DD-r²SCAN": 1.2, "r²SCAN": 1.3, "HSEsol": 0.2}, "slopes_of_the_formation_energy": {"meV_per_%_of_biaxial_strain": {"(0 0 1)": {"HSE06": -3, "DD-r²SCAN": -8, "r²SCAN": -8, "HSEsol": -4}}, "meV_per_%_of_strain_under_uniaxial_stress": {"[1 0 0]": {"HSE06": -8, "DD-r²SCAN": -9, "r²SCAN": -8, "HSEsol": -6}, "[1 1 0]": {"HSE06": 27, "DD-r²SCAN": 27, "r²SCAN": 25, "HSEsol": 25}, "[0 1 0]": {"HSE06": -24, "DD-r²SCAN": -28, "r²SCAN": -27, "HSEsol": -23}}}}], "levels": [{"transition": "(+1/0)", "above_the_valence_band_eV": {"HSE06": 0.48, "DD-r²SCAN": 2.22, "HSEsol": 0.43}, "growth_of_its_distance_from_the_valence_band_meV_per_GPa": {"HSE06": 7, "DD-r²SCAN": 13, "HSEsol": 11}, "growth_of_its_distance_from_the_conduction_band_meV_per_GPa": {"HSE06": 98, "DD-r²SCAN": 116, "HSEsol": 93}}], "agreement_of_the_methods": "Each of the defect's volumes and slopes has 3 to 4 methods. Of the 10 that aren't close to zero, they agree on every sign, and their range is a median 22% of the largest size. They agree on the order of the charges' volumes.", "series_in_HSE06": {"hydrostatic_pressure": {"volume_change_%": [-1.5, 0.0, 1.5], "pressure_GPa": [0.52, 0.0, -0.45], "band_gap_eV": [7.754, 7.702, 7.649], "charge_+1": {"change_in_formation_energy_meV": [-2, 0, 6], "the_same_at_the_conduction_band_meV": [50, 0, -47], "mean_distance_from_Ga_to_its_4_nearest_O_Å": [1.819, 1.819, 1.818], "mean_distance_from_P_to_its_4_nearest_O_Å": [1.525, 1.525, 1.525]}, "charge_0": {"change_in_formation_energy_meV": [2, 0, 1], "mean_distance_from_P_to_its_4_nearest_O_Å": [1.526, 1.527, 1.527], "mean_distance_from_Ga_to_its_4_nearest_O_Å": [1.812, 1.812, 1.813]}, "(+1/0)_above_the_valence_band_eV": [0.48, 0.476, 0.471]}, "biaxial_strain_on_(0 0 1)": {"strain_%": [-2.0, -1.0, 0.0, 1.0, 2.0], "stress_GPa": [-1.82, -0.88, 0.0, 0.78, 1.53], "volume_change_per_unit_strain": 1.85, "band_gap_eV": [7.834, 7.768, 7.702, 7.633, 7.55], "rise_of_the_valence_top_beyond_its_mean_slope_meV": [-1, -1, 0, 4, 21], "charge_+1": {"change_in_formation_energy_meV": [-10, -1, 0, -3, -4], "the_same_at_the_conduction_band_meV": [122, 64, 0, -73, -157], "mean_distance_from_Ga_to_its_4_nearest_O_Å": [1.821, 1.82, 1.819, 1.817, 1.815], "mean_distance_from_P_to_its_4_nearest_O_Å": [1.526, 1.525, 1.525, 1.525, 1.524]}, "charge_0": {"change_in_formation_energy_meV": [9, 4, 0, -3, -1], "mean_distance_from_P_to_its_4_nearest_O_Å": [1.526, 1.527, 1.527, 1.527, 1.527], "mean_distance_from_Ga_to_its_4_nearest_O_Å": [1.81, 1.811, 1.812, 1.813, 1.814]}, "(+1/0)_above_the_valence_band_eV": [0.495, 0.482, 0.476, 0.477, 0.479]}, "uniaxial_stress_along_[1 0 0]_unless_another_is_named": {"strain_%": [-1.0, 0.0, 1.0], "stress_GPa": [-0.8, 0.0, 0.8], "volume_change_per_unit_strain": 0.89, "band_gap_eV": [7.733, 7.702, 7.657], "rise_of_the_valence_top_beyond_its_mean_slope_meV": [0, 0, 13], "charge_+1": {"direction": ["[1 0 0]", null, "[1 1 0]"], "change_in_formation_energy_meV": [-30, 0, -23], "the_same_at_the_conduction_band_meV": [1, 0, -68], "mean_distance_from_Ga_to_its_4_nearest_O_Å": [1.819, 1.819, 1.818], "mean_distance_from_P_to_its_4_nearest_O_Å": [1.525, 1.525, 1.525]}, "charge_0": {"direction": ["[1 1 0]", null, "[0 1 0]"], "change_in_formation_energy_meV": [-26, 0, -25], "mean_distance_from_P_to_its_4_nearest_O_Å": [1.527, 1.527, 1.527], "mean_distance_from_Ga_to_its_4_nearest_O_Å": [1.813, 1.812, 1.813]}, "(+1/0)_above_the_valence_band_eV": [0.479, 0.476, 0.474]}}, "run_times": ["HSE06 relaxation and search for lower states of the perfect supercell, in the DFT code (144 atoms): 24 s on one H200.", "HSE06 relaxation and search for lower states, in the DFT code, 2 runs (144 atoms): 25 to 54 s each on one H100.", "HSE06 relaxations and searches for lower states under strain of the perfect supercell, in the DFT code, 2 runs (144 atoms): 36 to 37 s each on one H100.", "HSE06 relaxations and searches for lower states under strain of the perfect supercell, in the DFT code, 3 runs (144 atoms): 38 to 68 s each on one H200.", "HSE06 relaxations and searches for lower states under strain, in the DFT code, 2 runs (144 atoms): 201 to 283 s each on one H100.", "DD-r²SCAN relaxation and search for lower states of the perfect supercell, in the DFT code (144 atoms): 47 s on one H200.", "DD-r²SCAN relaxation and search for lower states, in the DFT code, 2 runs (144 atoms): 39 to 69 s each on one H100.", "r²SCAN relaxation and search for lower states of the perfect supercell, in the DFT code (144 atoms): 97 s on 8 vCPUs (AMD EPYC).", "r²SCAN relaxation and search for lower states, in the DFT code, 2 runs (144 atoms): 119 to 482 s each on 8 vCPUs (AMD EPYC 9755).", "HSEsol relaxation and search for lower states of the perfect supercell, in the DFT code (144 atoms): 46 s on one H200.", "HSEsol relaxation and search for lower states, in the DFT code, 2 runs (144 atoms): 40 to 62 s each on one H100."]}